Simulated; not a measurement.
{"series": "Thermal ALD on Rh(100) from [RhCl(PF3)2]2", "what_changes": "the co-reactant", "about": "These values are gathered from the members' own records, and the series may have further members that aren't given here. A pair of members is compared in the methods that have both. The methods disagree on it if two put it in opposite orders, each by more than any stated margin, and it's otherwise too close to tell if one is within that margin. Signs are counted likewise. A percentage is null where the mean size is within the margin. Agreement between methods doesn't show that they're right.", "quantities": [{"quantity": "the lowest temperature at which the film grows, limited or not, in K", "methods_and_checks": ["Our own mean-field simulations of thermal ALD on one face of the film, every 25 °C from 50 to 650 °C, with rate constants from plane-wave DFT: rev-vdW-DF2's structures and vibrations, and each functional's single points. Doses are 10 Pa of the precursor for 2 s and 100 Pa of each co-reactant for 10 s. optB88-vdW is close kin to rev-vdW-DF2, and RPBE has no dispersion, which can give a molecule a false barrier to landing. The model has only the film's own surface and buries free carbon only where a quantity says so, so it can miss the decomposition that ends a real window. It assumes that by-products never return, so that an uphill cycle can run, that a dose of Si or B limits itself, and that just one layer of a compound film can react in a cycle, and mixes freely. It also assumes that H and a co-reactant's own species don't crowd the precursor's, though in DFT's layers they do. Many windows rest on that, so a note gives rev-vdW-DF2's value with shared crowding where it differs. Each cycle has its own list of steps, whose choice can change a carbon-bearing precursor's growth hundreds of times, and decide whether there is any. A full layer can jam, since a step's products need their whole size in it, which can give a false lack of growth. Growth can be very sensitive to those sizes: making one residue 7% smaller cut one cycle's a hundredfold, and giving fragments that differ only in H their own sizes, in place of one, moved some onsets by over 200 K, in several functionals alike. Growth counts as the film's where it's near its composition, the precursor doesn't go on depositing with its residues, and no one foreign solid stays favoured, with over one atom a nm² of its foreign elements on the face, through all the doses (in unlimited growth, the precursor's) of the last cycle, or of most of the last ones where they swing. One usually is after some dose, so a real film may be impure. Growth doesn't count as self-limited where a longer dose of the precursor, or of a co-reactant with Al or Zn, was found to raise the deposit steeply, to several layers. All four functionals put every checked deposition from a halide, a carbonyl or RuO4 too far uphill, by about half of its enthalpy's mean size, so a lack of growth, or etching, may be false even where they agree. This model missed our pass mark against published processes (70% of each outcome right, and temperatures within 50 K, better than guessing their median and 75% in order). So did an earlier version, whose cases guided its changes. It ran at its own doses, on flat faces, and is fitted to no case, but wasn't built blind to any. Growth counted, self-limited or not, at any temperature that the paper tried, unless one foreign solid stayed favoured. The figures are rev-vdW-DF2's. Its new cases are too few for a pass. Of 6 processes that grew the metal, it grew it in 3, but all of those are just old cases with one more dose. In 6 that grew an oxide or a nitride, it grew no metal, but nothing else either. For 7 precursors, its temperatures of decomposition were a mean 219 K from the published ones (42% of the absolute temperature; +162 K with its sign), or 120 K (23%; +40 K) if their carbon can become graphite, against 85 K for guessing their median. Many of the published ones are only upper bounds, and one is disputed. On the old cases, which are no test of the changes, it grew the metal in 19 of the 24 that did (RPBE in 4, and rev-vdW-DF2 in 2 if every adsorbate crowds every other), and wrongly in 3 of the 11 that didn't. It was off by 78 K (16%; +58 K) in 18 lowest reported temperatures of growth, against 47 K for guessing, and by 267 K (50%; +255 K) in 8 of decomposition, or 126 K (24%; +37 K) with graphite, against 86 K. Temperatures outside 50 to 650 °C count as those ends, and without graphite 9 of the 15 precursors didn't decompose below 650 °C. Most of the processes that grew the metal burn the ligands of Ru, Rh or Ir, and none confirms the model's growth from a chloride, or of a silicide or an aluminide. The model also missed our pass mark on published processes for Co, Cu, Ni, Pt, W and four nitrides, with no silicide or aluminide among them. They were listed beforehand, but the model was then changed after runs on closely related cycles, and a few weren't calculated. In rev-vdW-DF2 it grew the metal in 13 of 15 that did (7 if every adsorbate crowds every other, and 4 in RPBE), though two of those were only a Cu precursor's own decomposition. The count stayed at 13 until more of nitrogen's steps were added, which made it 14, but that came after these results had been seen, so the gain is no test. It grew the metal in just 2 of 12 more that had been set aside as poorer tests. It grew a conducting nitride in 2 of 10 that did, and only from 450 °C. Of 28 that gave an oxide, another nitride or nothing, it wrongly grew the conductor in 11 (4 with that crowding), and nothing in 14. With O₂ or O₃ as the only co-reactant, all 12 processes of Co, Cu, Ni and W really gave oxides, but it gave the metal in 7. It was off by a mean 122 K (23% of the absolute temperature; +89 K with its sign) in 11 lowest reported temperatures of growth, most of all on the nitrides, against 79 K for guessing their median. In 11 temperatures of decomposition, many only bounds and none on Cu or Ni, it was off by 264 K (51%; +264 K), or 135 K (26%; +84 K) with graphite, against 66 K. Those figures count as 650 °C the 2 that didn't grow below that, and the 7 that didn't decompose (1 with graphite)."], "members": [{"member": "Al(CH3)3", "note": "None up to 923 K in rev-vdW-DF2, r²SCAN+rVV10, optB88-vdW and RPBE. Near or below the simulated amounts of C*, DFT's layers rebuild the face or react, so their saturation is unsure, and a real face may go on reacting."}, {"member": "B2H6", "note": "Perhaps lower in optB88-vdW. With shared crowding, none. The cycles already deposit from 323 K in rev-vdW-DF2 (solid Rh5B4), 323 K in r²SCAN+rVV10 (solid Rh5B4) and 323 K in RPBE (solid Rh5B4), and only the favouring of that solid keeps this from counting. How much of it would form wasn't calculated. At 100 °C rev-vdW-DF2 favours solid RhB after B2H6, by 0.66 eV an atom. The model keeps such atoms on top, for another dose to remove, so a real film may be less pure, or that solid. It may be saturated, since one layer of Si or B can reduce about 70. Near or below the simulated amounts of B*, DFT's layers rebuild the face or react, so their saturation is unsure, and a real face may go on reacting.", "rev-vdW-DF2": 348.0, "r²SCAN+rVV10": 398.0, "optB88-vdW": 323.0, "RPBE": 373.0}, {"member": "CH3OH", "note": "With shared crowding, 598 K.", "rev-vdW-DF2": 348.0, "r²SCAN+rVV10": 423.0, "optB88-vdW": 373.0, "RPBE": 598.0}, {"member": "H2", "note": "Perhaps lower in rev-vdW-DF2, r²SCAN+rVV10, optB88-vdW and RPBE.", "rev-vdW-DF2": 323.0, "r²SCAN+rVV10": 323.0, "optB88-vdW": 323.0, "RPBE": 323.0}, {"member": "H2O", "note": "The cycles already deposit from 598 K in rev-vdW-DF2 (solid RhO2), 598 K in r²SCAN+rVV10 (solid Rh2O3) and 623 K in optB88-vdW (solid RhO2), and only the favouring of that solid keeps this from counting. How much of it would form wasn't calculated. Near or below the simulated amounts of O*, DFT's layers rebuild the face or react, so their saturation is unsure, and a real face may go on reacting.", "rev-vdW-DF2": 723.0, "r²SCAN+rVV10": 748.0, "optB88-vdW": 773.0, "RPBE": 523.0}, {"member": "HCOOH", "note": "With shared crowding, 448 K.", "rev-vdW-DF2": 373.0, "r²SCAN+rVV10": 398.0, "optB88-vdW": 373.0, "RPBE": 523.0}, {"member": "N2H4", "note": "Perhaps lower in rev-vdW-DF2, r²SCAN+rVV10 and optB88-vdW. With shared crowding, 398 K.", "rev-vdW-DF2": 323.0, "r²SCAN+rVV10": 323.0, "optB88-vdW": 323.0, "RPBE": 423.0}, {"member": "NH3", "note": "With shared crowding, 623 K. Its outcome depends on steps whose tops weren't found. Near or below the simulated amounts of N*, DFT's layers rebuild the face or react, so their saturation is unsure, and a real face may go on reacting.", "rev-vdW-DF2": 473.0, "r²SCAN+rVV10": 448.0, "optB88-vdW": 498.0, "RPBE": 523.0}, {"member": "O2", "note": "The cycles already deposit from 623 K in rev-vdW-DF2 (solid RhO2) and 648 K in optB88-vdW (solid RhO2), and only the favouring of that solid keeps this from counting. How much of it would form wasn't calculated. RhO2 leaves as fast as its vapour pressure in the model allows at 350 to 425 °C in RPBE. That rate is an upper bound, and the pressure can be several powers of ten off, so any etching, onset or end of growth there is unsure. Near or below the simulated amounts of O*, DFT's layers rebuild the face or react, so their saturation is unsure, and a real face may go on reacting.", "rev-vdW-DF2": 698.0, "r²SCAN+rVV10": 623.0, "optB88-vdW": 748.0, "RPBE": 548.0}, {"member": "O2 and then H2", "note": "Perhaps lower in rev-vdW-DF2, r²SCAN+rVV10, optB88-vdW and RPBE. The model keeps such atoms on top, for another dose to remove, so a real film may be less pure, or that solid. RhO2 leaves as fast as its vapour pressure in the model allows at 350 to 425 °C in RPBE. That rate is an upper bound, and the pressure can be several powers of ten off, so any etching, onset or end of growth there is unsure. Near or below the simulated amounts of O*, DFT's layers rebuild the face or react, so their saturation is unsure, and a real face may go on reacting.", "rev-vdW-DF2": 323.0, "r²SCAN+rVV10": 323.0, "optB88-vdW": 323.0, "RPBE": 323.0}, {"member": "O3", "note": "The cycles already deposit from 623 K in rev-vdW-DF2 (solid RhO2) and 648 K in optB88-vdW (solid RhO2), and only the favouring of that solid keeps this from counting. How much of it would form wasn't calculated. RhO2 leaves as fast as its vapour pressure in the model allows at 350 to 450 °C in RPBE. That rate is an upper bound, and the pressure can be several powers of ten off, so any etching, onset or end of growth there is unsure. Near or below the simulated amounts of O*, DFT's layers rebuild the face or react, so their saturation is unsure, and a real face may go on reacting.", "rev-vdW-DF2": 698.0, "r²SCAN+rVV10": 623.0, "optB88-vdW": 748.0, "RPBE": 548.0}, {"member": "O3 and then H2", "note": "Perhaps lower in rev-vdW-DF2, r²SCAN+rVV10, optB88-vdW and RPBE. The model keeps such atoms on top, for another dose to remove, so a real film may be less pure, or that solid. RhO2 leaves as fast as its vapour pressure in the model allows at 350 to 450 °C in RPBE. That rate is an upper bound, and the pressure can be several powers of ten off, so any etching, onset or end of growth there is unsure. Near or below the simulated amounts of O*, DFT's layers rebuild the face or react, so their saturation is unsure, and a real face may go on reacting.", "rev-vdW-DF2": 323.0, "r²SCAN+rVV10": 323.0, "optB88-vdW": 323.0, "RPBE": 323.0}, {"member": "Si2H6", "note": "None up to 923 K in r²SCAN+rVV10. With shared crowding, none. The cycles already deposit from 323 K in rev-vdW-DF2 (solid RhSi), 323 K in r²SCAN+rVV10 (solid Rh2Si), 323 K in optB88-vdW (solid RhSi) and 323 K in RPBE (solid RhSi), and only the favouring of that solid keeps this from counting. How much of it would form wasn't calculated. It may be saturated, since one layer of Si or B can reduce about 70. Growth counts as self-limited at 150 to 500 °C in r²SCAN+rVV10, though it's unlimited at a lower temperature. Only thresholds tell the two apart, so it may still rise in step with the dose. At 50 °C in rev-vdW-DF2; 50 °C in RPBE the cycles don't settle, but swing, and their mean is given. Such swings need the model's uniform layer, and may not be real.", "rev-vdW-DF2": 698.0, "optB88-vdW": 648.0, "RPBE": 523.0}, {"member": "SiH4", "note": "None up to 923 K in rev-vdW-DF2 and r²SCAN+rVV10. The cycles already deposit from 323 K in rev-vdW-DF2 (solid RhSi), 323 K in r²SCAN+rVV10 (solid Rh2Si), 323 K in optB88-vdW (solid RhSi) and 373 K in RPBE (solid RhSi), and only the favouring of that solid keeps this from counting. How much of it would form wasn't calculated. It may be saturated, since one layer of Si or B can reduce about 70. Only thresholds tell the two apart, so it may still rise in step with the dose.", "optB88-vdW": 623.0, "RPBE": 523.0}], "agreement": {"margin": 25.0, "all methods but RPBE": {"on_each_member's_sign": {"agree": 12, "disagree": 0}, "on_each_pair's_order": {"agree": 42, "disagree": 0, "too_close_to_tell": 24}}, "all methods": {"on_each_member's_sign": {"agree": 13, "disagree": 0}, "on_each_pair's_order": {"agree": 34, "disagree": 7, "too_close_to_tell": 37}}, "rev-vdW-DF2 against optB88-vdW": {"on_each_member's_sign": {"agree": 12, "disagree": 0}, "on_each_pair's_order": {"agree": 43, "disagree": 0, "too_close_to_tell": 23}, "mean_difference": -10.4, "mean_absolute_difference_as_percent_of_the_mean_size": 4.8, "mean_absolute_difference_in_changes_between_members_as_percent_of_their_mean_size": 16.7}, "r²SCAN+rVV10 against optB88-vdW": {"on_each_member's_sign": {"agree": 11, "disagree": 0}, "on_each_pair's_order": {"agree": 38, "disagree": 0, "too_close_to_tell": 17}, "mean_difference": -15.9, "mean_absolute_difference_as_percent_of_the_mean_size": 9.3, "mean_absolute_difference_in_changes_between_members_as_percent_of_their_mean_size": 35.1}, "RPBE against optB88-vdW": {"on_each_member's_sign": {"agree": 13, "disagree": 0}, "on_each_pair's_order": {"agree": 40, "disagree": 6, "too_close_to_tell": 32}, "mean_difference": -25.0, "mean_absolute_difference_as_percent_of_the_mean_size": 22.3, "mean_absolute_difference_in_changes_between_members_as_percent_of_their_mean_size": 79.9}}}, {"quantity": "the width of the film's window of self-limited growth up to 400 °C, in K (25 for each temperature in it)", "methods_and_checks": ["Our own mean-field simulations of thermal ALD on one face of the film, every 25 °C from 50 to 650 °C, with rate constants from plane-wave DFT: rev-vdW-DF2's structures and vibrations, and each functional's single points. Doses are 10 Pa of the precursor for 2 s and 100 Pa of each co-reactant for 10 s. optB88-vdW is close kin to rev-vdW-DF2, and RPBE has no dispersion, which can give a molecule a false barrier to landing. The model has only the film's own surface and buries free carbon only where a quantity says so, so it can miss the decomposition that ends a real window. It assumes that by-products never return, so that an uphill cycle can run, that a dose of Si or B limits itself, and that just one layer of a compound film can react in a cycle, and mixes freely. It also assumes that H and a co-reactant's own species don't crowd the precursor's, though in DFT's layers they do. Many windows rest on that, so a note gives rev-vdW-DF2's value with shared crowding where it differs. Each cycle has its own list of steps, whose choice can change a carbon-bearing precursor's growth hundreds of times, and decide whether there is any. A full layer can jam, since a step's products need their whole size in it, which can give a false lack of growth. Growth can be very sensitive to those sizes: making one residue 7% smaller cut one cycle's a hundredfold, and giving fragments that differ only in H their own sizes, in place of one, moved some onsets by over 200 K, in several functionals alike. Growth counts as the film's where it's near its composition, the precursor doesn't go on depositing with its residues, and no one foreign solid stays favoured, with over one atom a nm² of its foreign elements on the face, through all the doses (in unlimited growth, the precursor's) of the last cycle, or of most of the last ones where they swing. One usually is after some dose, so a real film may be impure. Growth doesn't count as self-limited where a longer dose of the precursor, or of a co-reactant with Al or Zn, was found to raise the deposit steeply, to several layers. All four functionals put every checked deposition from a halide, a carbonyl or RuO4 too far uphill, by about half of its enthalpy's mean size, so a lack of growth, or etching, may be false even where they agree. This model missed our pass mark against published processes (70% of each outcome right, and temperatures within 50 K, better than guessing their median and 75% in order). So did an earlier version, whose cases guided its changes. It ran at its own doses, on flat faces, and is fitted to no case, but wasn't built blind to any. Growth counted, self-limited or not, at any temperature that the paper tried, unless one foreign solid stayed favoured. The figures are rev-vdW-DF2's. Its new cases are too few for a pass. Of 6 processes that grew the metal, it grew it in 3, but all of those are just old cases with one more dose. In 6 that grew an oxide or a nitride, it grew no metal, but nothing else either. For 7 precursors, its temperatures of decomposition were a mean 219 K from the published ones (42% of the absolute temperature; +162 K with its sign), or 120 K (23%; +40 K) if their carbon can become graphite, against 85 K for guessing their median. Many of the published ones are only upper bounds, and one is disputed. On the old cases, which are no test of the changes, it grew the metal in 19 of the 24 that did (RPBE in 4, and rev-vdW-DF2 in 2 if every adsorbate crowds every other), and wrongly in 3 of the 11 that didn't. It was off by 78 K (16%; +58 K) in 18 lowest reported temperatures of growth, against 47 K for guessing, and by 267 K (50%; +255 K) in 8 of decomposition, or 126 K (24%; +37 K) with graphite, against 86 K. Temperatures outside 50 to 650 °C count as those ends, and without graphite 9 of the 15 precursors didn't decompose below 650 °C. Most of the processes that grew the metal burn the ligands of Ru, Rh or Ir, and none confirms the model's growth from a chloride, or of a silicide or an aluminide. The model also missed our pass mark on published processes for Co, Cu, Ni, Pt, W and four nitrides, with no silicide or aluminide among them. They were listed beforehand, but the model was then changed after runs on closely related cycles, and a few weren't calculated. In rev-vdW-DF2 it grew the metal in 13 of 15 that did (7 if every adsorbate crowds every other, and 4 in RPBE), though two of those were only a Cu precursor's own decomposition. The count stayed at 13 until more of nitrogen's steps were added, which made it 14, but that came after these results had been seen, so the gain is no test. It grew the metal in just 2 of 12 more that had been set aside as poorer tests. It grew a conducting nitride in 2 of 10 that did, and only from 450 °C. Of 28 that gave an oxide, another nitride or nothing, it wrongly grew the conductor in 11 (4 with that crowding), and nothing in 14. With O₂ or O₃ as the only co-reactant, all 12 processes of Co, Cu, Ni and W really gave oxides, but it gave the metal in 7. It was off by a mean 122 K (23% of the absolute temperature; +89 K with its sign) in 11 lowest reported temperatures of growth, most of all on the nitrides, against 79 K for guessing their median. In 11 temperatures of decomposition, many only bounds and none on Cu or Ni, it was off by 264 K (51%; +264 K), or 135 K (26%; +84 K) with graphite, against 66 K. Those figures count as 650 °C the 2 that didn't grow below that, and the 7 that didn't decompose (1 with graphite)."], "members": [{"member": "Al(CH3)3", "note": "Near or below the simulated amounts of C*, DFT's layers rebuild the face or react, so their saturation is unsure, and a real face may go on reacting.", "rev-vdW-DF2": 0.0, "r²SCAN+rVV10": 0.0, "optB88-vdW": 0.0, "RPBE": 0.0}, {"member": "B2H6", "note": "With shared crowding, 0 K. At 100 °C rev-vdW-DF2 favours solid RhB after B2H6, by 0.66 eV an atom. The model keeps such atoms on top, for another dose to remove, so a real film may be less pure, or that solid. It may be saturated, since one layer of Si or B can reduce about 70. Near or below the simulated amounts of B*, DFT's layers rebuild the face or react, so their saturation is unsure, and a real face may go on reacting.", "rev-vdW-DF2": 50.0, "r²SCAN+rVV10": 25.0, "optB88-vdW": 25.0, "RPBE": 25.0}, {"member": "CH3OH", "note": "With shared crowding, 0 K.", "rev-vdW-DF2": 250.0, "r²SCAN+rVV10": 200.0, "RPBE": 0.0}, {"member": "H2", "rev-vdW-DF2": 300.0}, {"member": "H2O", "note": "Near or below the simulated amounts of O*, DFT's layers rebuild the face or react, so their saturation is unsure, and a real face may go on reacting.", "rev-vdW-DF2": 0.0, "r²SCAN+rVV10": 0.0, "optB88-vdW": 0.0}, {"member": "HCOOH", "note": "With shared crowding, 75 K.", "rev-vdW-DF2": 250.0, "r²SCAN+rVV10": 275.0, "optB88-vdW": 275.0}, {"member": "N2H4", "note": "With shared crowding, 275 K.", "rev-vdW-DF2": 300.0}, {"member": "NH3", "note": "With shared crowding, 0 K. Its outcome depends on steps whose tops weren't found. Near or below the simulated amounts of N*, DFT's layers rebuild the face or react, so their saturation is unsure, and a real face may go on reacting.", "rev-vdW-DF2": 150.0, "r²SCAN+rVV10": 250.0, "optB88-vdW": 150.0}, {"member": "O2", "note": "RhO2 leaves as fast as its vapour pressure in the model allows at 350 to 425 °C in RPBE. That rate is an upper bound, and the pressure can be several powers of ten off, so any etching, onset or end of growth there is unsure. Near or below the simulated amounts of O*, DFT's layers rebuild the face or react, so their saturation is unsure, and a real face may go on reacting.", "rev-vdW-DF2": 0.0, "optB88-vdW": 0.0}, {"member": "O2 and then H2", "note": "The model keeps such atoms on top, for another dose to remove, so a real film may be less pure, or that solid. RhO2 leaves as fast as its vapour pressure in the model allows at 350 to 425 °C in RPBE. That rate is an upper bound, and the pressure can be several powers of ten off, so any etching, onset or end of growth there is unsure. Near or below the simulated amounts of O*, DFT's layers rebuild the face or react, so their saturation is unsure, and a real face may go on reacting."}, {"member": "O3", "note": "RhO2 leaves as fast as its vapour pressure in the model allows at 350 to 450 °C in RPBE. That rate is an upper bound, and the pressure can be several powers of ten off, so any etching, onset or end of growth there is unsure. Near or below the simulated amounts of O*, DFT's layers rebuild the face or react, so their saturation is unsure, and a real face may go on reacting.", "rev-vdW-DF2": 0.0, "optB88-vdW": 0.0}, {"member": "O3 and then H2", "note": "The model keeps such atoms on top, for another dose to remove, so a real film may be less pure, or that solid. RhO2 leaves as fast as its vapour pressure in the model allows at 350 to 450 °C in RPBE. That rate is an upper bound, and the pressure can be several powers of ten off, so any etching, onset or end of growth there is unsure. Near or below the simulated amounts of O*, DFT's layers rebuild the face or react, so their saturation is unsure, and a real face may go on reacting."}, {"member": "Si2H6", "note": "It may be saturated, since one layer of Si or B can reduce about 70. Growth counts as self-limited at 150 to 500 °C in r²SCAN+rVV10, though it's unlimited at a lower temperature. Only thresholds tell the two apart, so it may still rise in step with the dose. At 50 °C in rev-vdW-DF2; 50 °C in RPBE the cycles don't settle, but swing, and their mean is given. Such swings need the model's uniform layer, and may not be real.", "rev-vdW-DF2": 0.0, "r²SCAN+rVV10": 0.0, "optB88-vdW": 50.0, "RPBE": 0.0}, {"member": "SiH4", "note": "It may be saturated, since one layer of Si or B can reduce about 70. Only thresholds tell the two apart, so it may still rise in step with the dose.", "rev-vdW-DF2": 0.0, "r²SCAN+rVV10": 0.0, "RPBE": 0.0}]}]}